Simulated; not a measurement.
{"formula": "Na3CmV2O8", "space_group": "P2_1/c", "property": "magnetic ground state among collinear orders", "method": {"name": "r²SCAN", "program": "dft", "known_error": "On compounds of Ce, Yb and the actinides in our tests, it told rightly whether a magnet has a net moment or is an antiferromagnet in 29 of 41, and gave moments to 30 of 43 that have no magnetic order."}, "notes": ["The moments are spins alone, and a site's is that within a sphere whose radius is about 0.4 of its atom's shortest bond.", "The values with spin–orbit coupling rest on a further run, with no atom moved and the spins started along c. All the others leave it out.", "Nearly all the compounds of Cm from which the hull is built are copies of like elements' compounds, so a missing competing phase is likelier than usual.", "In a wide-gap oxide of Ti, V, Nb, Ta, Mo or W, the gap in r²SCAN is typically 0 to 15% below the measured edge of absorption, by our tests.", "With spin–orbit coupling a gap in r²SCAN is usually too narrow, so it needn't be nearer the real one than the gap without."], "caution": "Some of these results are doubtful; see the notes after them.", "values": {"magnetic_order": "antiferromagnetic", "kind_of_order_is_decided_in_this_method": true, "net_moment_μB_per_formula_unit": 0.0, "site_moments_μB": {"Cm": [6.37, -6.37]}, "with_spin_orbit": {"sizes_of_spin_moments_μB": {"Cm": 6.18}}, "without_it_on_the_same_k_points": {"sizes_of_spin_moments_μB": {"Cm": 6.37}}, "list_of_orders": [{"order": "spins opposed in all of the Cm–Cm pairs at 5.49 Å, half at 6.67 Å and all at 7.20 Å", "energy_meV_per_magnetic_atom": -1.3}, {"order": "spins opposed in all of the Cm–Cm pairs at 5.49 Å, half at 6.67 Å and none at 7.20 Å", "energy_meV_per_magnetic_atom": -1.3}, {"order": "the ground state's order (spins opposed in all of the Cm–Cm pairs at 5.49 Å, none at 6.67 Å and all at 7.20 Å)", "energy_meV_per_magnetic_atom": -1.3}, {"order": "spins opposed in all of the Cm–Cm pairs at 5.49 Å, all at 6.67 Å and all at 7.20 Å", "energy_meV_per_magnetic_atom": -1.3}, {"order": "parallel spins", "energy_meV_per_magnetic_atom": 0}]}, "structure": {"cell": {"a": 5.486, "b": 9.955, "c": 8.893, "beta": 125.97}, "sites": [["Na", "2a", 0, 0, 0], ["Na", "4e", 0.3059, 0.1399, 0.8015], ["Cm", "2d", 0.5, 0, 0.5], ["V", "4e", 0.2071, 0.6821, 0.2186], ["O", "4e", 0.1265, 0.1307, 0.4809], ["O", "4e", 0.1851, 0.6468, 0.7492], ["O", "4e", 0.255, 0.5971, 0.3961], ["O", "4e", 0.5043, 0.6442, 0.2075]], "relaxed_in": "r²SCAN", "starting_structure": "a guess, made by putting other elements into another crystal's structure, with its cell estimated from like compounds, by learned potentials and a fit to DFT's volumes"}, "ground_state": {"method": "r²SCAN", "program": "dft", "energy_above_hull_meV_per_atom": 13}, "notes_on_the_results": {"notes": ["By their coarse meshes of k-points, the list's energies can be several meV off.", "The crystal lies 13 meV per atom above another structure of this formula, one built by analogy with a form of Na₃NdV₂O₈, in space group C2/c.", "Spins are opposed in all of the Cm–Cm pairs at 5.49 Å and in none at 6.67 Å. The spins form alternating (100) layers, 4.4 Å apart.", "This is the lowest state found from eight collinear starts. The list's distances and energies, per Cm, are from rougher runs with fewer k-points, on the structure relaxed from parallel spins. With the full k-points, and relaxed only where that promised a gain, this state lies 1.3 meV per Cm below parallel spins. Relaxing this order promised next to no gain, so its structure is the one to which the parallel start relaxed. The list leaves out further states, from −0.2 up.", "The ground state's band edges weren't searched for again with spin–orbit coupling, so its gap with that may be too wide."]}}